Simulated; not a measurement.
{"series": "The 180° wall on (10-10), the zigzag inversion boundary IDB*, in bulk LiI that is strained across its polar axis", "what_changes": "the biaxial strain", "about": "These values are gathered from the members' own records, and the series may have further members that aren't given here. A pair of members is compared in the methods that have both. The methods disagree on it if two put it in opposite orders, each by more than any stated margin, and it's otherwise too close to tell if one is within that margin. Signs are counted likewise. A percentage is null where the mean size is within the margin. Agreement between methods doesn't show that they're right.", "quantities": [{"quantity": "the wall's energy, in mJ/m²", "methods_and_checks": ["Plane-wave PAW DFT at 0 K in the DFT code. r²SCAN+rVV10, r²SCAN and PBEsol each have their own structures, and the LDA and HSE06 are single points on the first's, scaled to their own lattices. No directly measured wall energy was found to check these against."], "members": [{"member": "−3%", "r²SCAN+rVV10": 36.4, "r²SCAN": 30.6, "PBEsol": 30.2, "LDA": 37.9, "HSE06": 28.7}, {"member": "0%", "r²SCAN+rVV10": 27.8, "r²SCAN": 23.0, "PBEsol": 22.7, "LDA": 29.2, "HSE06": 21.1}, {"member": "+3%", "r²SCAN+rVV10": 19.7, "r²SCAN": 16.3, "PBEsol": 15.7, "LDA": 20.4, "HSE06": 14.9}], "agreement": {"margin": 2.0, "all methods": {"on_each_member's_sign": {"agree": 3, "disagree": 0}, "on_each_pair's_order": {"agree": 3, "disagree": 0}}, "r²SCAN against r²SCAN+rVV10": {"on_each_member's_sign": {"agree": 3, "disagree": 0}, "on_each_pair's_order": {"agree": 3, "disagree": 0}, "mean_difference": -4.67, "mean_absolute_difference_as_percent_of_the_mean_size": 16.7, "mean_absolute_difference_in_changes_between_members_as_percent_of_their_mean_size": 14.4}, "PBEsol against r²SCAN+rVV10": {"on_each_member's_sign": {"agree": 3, "disagree": 0}, "on_each_pair's_order": {"agree": 3, "disagree": 0}, "mean_difference": -5.1, "mean_absolute_difference_as_percent_of_the_mean_size": 18.2, "mean_absolute_difference_in_changes_between_members_as_percent_of_their_mean_size": 13.2}, "LDA against r²SCAN+rVV10": {"on_each_member's_sign": {"agree": 3, "disagree": 0}, "on_each_pair's_order": {"agree": 3, "disagree": 0}, "mean_difference": 1.2, "mean_absolute_difference_as_percent_of_the_mean_size": 4.3, "mean_absolute_difference_in_changes_between_members_as_percent_of_their_mean_size": 4.8}, "HSE06 against r²SCAN+rVV10": {"on_each_member's_sign": {"agree": 3, "disagree": 0}, "on_each_pair's_order": {"agree": 3, "disagree": 0}, "mean_difference": -6.4, "mean_absolute_difference_as_percent_of_the_mean_size": 22.9, "mean_absolute_difference_in_changes_between_members_as_percent_of_their_mean_size": 17.4}}}, {"quantity": "the barrier to one step of the whole wall, in mJ/m²", "methods_and_checks": ["Plane-wave PAW DFT at 0 K in the DFT code. r²SCAN+rVV10, r²SCAN and PBEsol each have their own structures, and the LDA and HSE06 are single points on the first's, scaled to their own lattices. These barriers are for a periodic cell, and none has been checked against a measurement. In AlN eight defects' effects on one changed by 100% of their mean size, on average, in a cell of twice the area."], "members": [{"member": "−3%", "r²SCAN+rVV10": 86.5, "r²SCAN": 76.7, "PBEsol": 79.4, "LDA": 96.3, "HSE06": 70.9}, {"member": "0%", "r²SCAN+rVV10": 61.1, "r²SCAN": 55.5, "PBEsol": 56.7, "LDA": 67.0, "HSE06": 52.9}, {"member": "+3%", "r²SCAN+rVV10": 41.2, "r²SCAN": 39.8, "PBEsol": 37.4, "LDA": 42.8, "HSE06": 38.6}], "agreement": {"margin": 2.0, "all methods": {"on_each_member's_sign": {"agree": 3, "disagree": 0}, "on_each_pair's_order": {"agree": 3, "disagree": 0}}, "r²SCAN against r²SCAN+rVV10": {"on_each_member's_sign": {"agree": 3, "disagree": 0}, "on_each_pair's_order": {"agree": 3, "disagree": 0}, "mean_difference": -5.6, "mean_absolute_difference_as_percent_of_the_mean_size": 8.9, "mean_absolute_difference_in_changes_between_members_as_percent_of_their_mean_size": 18.5}, "PBEsol against r²SCAN+rVV10": {"on_each_member's_sign": {"agree": 3, "disagree": 0}, "on_each_pair's_order": {"agree": 3, "disagree": 0}, "mean_difference": -5.1, "mean_absolute_difference_as_percent_of_the_mean_size": 8.1, "mean_absolute_difference_in_changes_between_members_as_percent_of_their_mean_size": 7.3}, "LDA against r²SCAN+rVV10": {"on_each_member's_sign": {"agree": 3, "disagree": 0}, "on_each_pair's_order": {"agree": 3, "disagree": 0}, "mean_difference": 5.77, "mean_absolute_difference_as_percent_of_the_mean_size": 9.2, "mean_absolute_difference_in_changes_between_members_as_percent_of_their_mean_size": 18.1}, "HSE06 against r²SCAN+rVV10": {"on_each_member's_sign": {"agree": 3, "disagree": 0}, "on_each_pair's_order": {"agree": 3, "disagree": 0}, "mean_difference": -8.8, "mean_absolute_difference_as_percent_of_the_mean_size": 14.0, "mean_absolute_difference_in_changes_between_members_as_percent_of_their_mean_size": 28.7}}}]}